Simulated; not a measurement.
{"formula": "CuAl5Se8", "space_group": "C2", "property": "infrared spectrum", "method": {"name": "r²SCAN, from the harmonic vibrations at Γ and the Born charges", "program": "dft", "known_error": "In our tests of r²SCAN on 200 measured infrared and Raman lines of 41 crystals, half of the frequencies were within 1.6% and nine in ten within 7%, soft ones worst, but no intensity was compared with a measurement."}, "notes": ["By symmetry, the optical modes are 18A + 21B, seen in both Raman and infrared spectra.", "Only a few kinds of bond are examined in naming a mode's motion, so it may also stretch others.", "The lines are at their harmonic, transverse frequencies. Stability away from Γ wasn't calculated. Intensities are areas, averaged over directions and for a mole of the formula as it's written. A relative one has the largest as 100. Brackets give the direction of the field that is absorbed. Only the main shares of the kinetic energy are given.", "The remaining notes are on the crystal's structure and ground state.", "r²SCAN puts Cu's and Ag's filled d levels too high, so such a compound's gap is typically 0.6 to 1.1 eV too narrow, and can close."], "values": {"infrared_active_lines": 39, "strongest_line_cm-1": 298, "its_intensity_km_per_mol": 897, "total_intensity_km_per_mol": 4487, "highest_polar_longitudinal_frequency_cm-1": 426, "lines": [{"frequency_cm-1": 57, "symmetry": "A (∥ b)", "relative_intensity": 0, "raman_active": true, "kinetic_energy": "Se 68%, Cu 16%, Al 16%"}, {"frequency_cm-1": 60, "symmetry": "B (⊥ b)", "relative_intensity": 0, "raman_active": true, "kinetic_energy": "Se 57%, Cu 34%"}, {"frequency_cm-1": 66, "symmetry": "B (⊥ b)", "relative_intensity": 0, "raman_active": true, "kinetic_energy": "Se 52%, Cu 42%"}, {"frequency_cm-1": 70, "symmetry": "A (∥ b)", "relative_intensity": 0, "raman_active": true, "kinetic_energy": "Se 87%"}, {"frequency_cm-1": 79, "symmetry": "B (⊥ b)", "relative_intensity": 0, "raman_active": true, "kinetic_energy": "Se 82%, Al 17%"}, {"frequency_cm-1": 80, "symmetry": "A (∥ b)", "relative_intensity": 0, "raman_active": true, "kinetic_energy": "Se 85%"}, {"frequency_cm-1": 92, "symmetry": "B (⊥ b)", "relative_intensity": 0, "raman_active": true, "kinetic_energy": "Se 79%, Al 17%"}, {"frequency_cm-1": 95, "symmetry": "B (⊥ b)", "relative_intensity": 0, "raman_active": true, "kinetic_energy": "Se 84%"}, {"frequency_cm-1": 101, "symmetry": "A (∥ b)", "relative_intensity": 0, "raman_active": true, "kinetic_energy": "Se 62%, Cu 24%"}, {"frequency_cm-1": 111, "symmetry": "B (⊥ b)", "relative_intensity": 0, "raman_active": true, "kinetic_energy": "Se 83%"}, {"frequency_cm-1": 120, "symmetry": "A (∥ b)", "relative_intensity": 0, "raman_active": true, "kinetic_energy": "Se 72%, Al 24%"}, {"frequency_cm-1": 121, "symmetry": "B (⊥ b)", "relative_intensity": 0, "raman_active": true, "kinetic_energy": "Se 77%, Al 18%"}, {"frequency_cm-1": 130, "symmetry": "B (⊥ b)", "relative_intensity": 0, "raman_active": true, "kinetic_energy": "Se 82%, Al 16%"}, {"frequency_cm-1": 138, "symmetry": "A (∥ b)", "relative_intensity": 5, "raman_active": true, "kinetic_energy": "Se 87%"}, {"frequency_cm-1": 138, "symmetry": "A (∥ b)", "relative_intensity": 0, "raman_active": true, "kinetic_energy": "Se 99%"}, {"frequency_cm-1": 145, "symmetry": "B (⊥ b)", "relative_intensity": 0, "raman_active": true, "kinetic_energy": "Se 84%"}, {"frequency_cm-1": 170, "symmetry": "B (⊥ b)", "relative_intensity": 2, "raman_active": true, "kinetic_energy": "Se 54%, Cu 45%", "motion": "stretches Cu–Se"}, {"frequency_cm-1": 170, "symmetry": "B (⊥ b)", "relative_intensity": 2, "raman_active": true, "kinetic_energy": "Se 56%, Cu 41%", "motion": "stretches Cu–Se"}, {"frequency_cm-1": 171, "symmetry": "A (∥ b)", "relative_intensity": 0, "raman_active": true, "kinetic_energy": "Se 84%"}, {"frequency_cm-1": 184, "symmetry": "A (∥ b)", "relative_intensity": 1, "raman_active": true, "kinetic_energy": "Se 80%, Cu 16%", "motion": "stretches Cu–Se"}, {"frequency_cm-1": 194, "symmetry": "A (∥ b)", "relative_intensity": 0, "raman_active": true, "kinetic_energy": "Se 93%"}, {"frequency_cm-1": 199, "symmetry": "B (⊥ b)", "relative_intensity": 0, "raman_active": true, "kinetic_energy": "Se 95%"}, {"frequency_cm-1": 206, "symmetry": "A (∥ b)", "relative_intensity": 0, "raman_active": true, "kinetic_energy": "Se 94%"}, {"frequency_cm-1": 211, "symmetry": "A (∥ b)", "relative_intensity": 0, "raman_active": true, "kinetic_energy": "Se 97%"}, {"frequency_cm-1": 282, "symmetry": "B (⊥ b)", "relative_intensity": 41, "raman_active": true, "kinetic_energy": "Al 77%, Se 23%", "motion": "stretches Al–Se"}, {"frequency_cm-1": 289, "symmetry": "B (⊥ b)", "relative_intensity": 21, "raman_active": true, "kinetic_energy": "Al 75%, Se 25%", "motion": "stretches Al–Se"}, {"frequency_cm-1": 298, "symmetry": "A (∥ b)", "relative_intensity": 100, "raman_active": true, "kinetic_energy": "Al 75%, Se 25%", "motion": "stretches Al–Se"}, {"frequency_cm-1": 304, "symmetry": "B (⊥ b)", "relative_intensity": 65, "raman_active": true, "kinetic_energy": "Al 76%, Se 24%", "motion": "stretches Al–Se"}, {"frequency_cm-1": 324, "symmetry": "A (∥ b)", "relative_intensity": 12, "raman_active": true, "kinetic_energy": "Al 73%, Se 27%", "motion": "stretches Al–Se"}, {"frequency_cm-1": 336, "symmetry": "B (⊥ b)", "relative_intensity": 43, "raman_active": true, "kinetic_energy": "Al 82%, Se 18%", "motion": "stretches Al–Se"}, {"frequency_cm-1": 342, "symmetry": "A (∥ b)", "relative_intensity": 0, "raman_active": true, "kinetic_energy": "Al 76%, Se 24%", "motion": "stretches Al–Se"}, {"frequency_cm-1": 351, "symmetry": "B (⊥ b)", "relative_intensity": 3, "raman_active": true, "kinetic_energy": "Al 90%", "motion": "stretches Al–Se"}, {"frequency_cm-1": 367, "symmetry": "B (⊥ b)", "relative_intensity": 41, "raman_active": true, "kinetic_energy": "Al 86%", "motion": "stretches Al–Se"}, {"frequency_cm-1": 371, "symmetry": "B (⊥ b)", "relative_intensity": 20, "raman_active": true, "kinetic_energy": "Al 80%, Se 20%", "motion": "stretches Al–Se"}, {"frequency_cm-1": 382, "symmetry": "A (∥ b)", "relative_intensity": 5, "raman_active": true, "kinetic_energy": "Al 86%", "motion": "stretches Al–Se"}, {"frequency_cm-1": 391, "symmetry": "A (∥ b)", "relative_intensity": 37, "raman_active": true, "kinetic_energy": "Al 89%", "motion": "stretches Al–Se"}, {"frequency_cm-1": 396, "symmetry": "B (⊥ b)", "relative_intensity": 41, "raman_active": true, "kinetic_energy": "Al 83%, Se 17%", "motion": "stretches Al–Se"}, {"frequency_cm-1": 399, "symmetry": "A (∥ b)", "relative_intensity": 9, "raman_active": true, "kinetic_energy": "Al 86%", "motion": "stretches Al–Se"}, {"frequency_cm-1": 405, "symmetry": "B (⊥ b)", "relative_intensity": 44, "raman_active": true, "kinetic_energy": "Al 87%", "motion": "stretches Al–Se"}]}, "structure": {"cell": {"a": 7.825, "b": 10.919, "c": 7.829, "beta": 90.22}, "sites": [["Cu", "2a", 0, 0, 0], ["Al", "2a", 0, 0.5138, 0], ["Al", "2b", 0, 0.502, 0.5], ["Al", "2b", 0, 0.9884, 0.5], ["Al", "4c", 0.2379, 0.7514, 0.2439], ["Se", "4c", 0.0023, 0.3729, 0.2481], ["Se", "4c", 0.0131, 0.8698, 0.7503], ["Se", "4c", 0.2462, 0.1287, 0.4942], ["Se", "4c", 0.2479, 0.1322, 0.0074]], "relaxed_in": "r²SCAN", "starting_structure": "a guess, made by putting other elements into another crystal's structure, and relaxing or resizing it with learned potentials"}, "ground_state": {"method": "r²SCAN", "program": "dft", "energy_above_hull_meV_per_atom": 0, "magnetic_order": "none"}, "notes_on_the_results": {"notes": ["The Born charges, as means over directions and each element's atoms, are 0.76 for Cu, 2.52 for Al and −1.67 for Se. A line's dipole needn't follow from the mean Born charges, since their principal values run from 2.11 to 3.09 for Al and from −2.35 to −0.82 for Se."]}, "run_times": {"this_property": ["r²SCAN DFPT Γ-point phonons, permittivity and Born charges with their ground state (14 atoms, 48 k-points, further k-points of its own for the field's response): 2.6 min on 16 vCPUs (Intel Xeon)."]}}